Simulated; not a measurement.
{"material": "P-4m2 Si₃Ge(110) [diamond structure (100)] on I4/mmm Ba₂ZrS₄(001)", "family": "junctions of semiconductors and insulators", "design": {"substrate": "Ba2ZrS4", "film": "Si3Ge", "fit": 1}, "method": "One abrupt interface between two stoichiometric slabs in vacuum, at 0 K, with the film strained to the substrate. Indices are on the axes of each space group's standard setting. Each crystal was relaxed beforehand in r²SCAN+rVV10 in VASP. The learned potential PET-MAD ranked its faces and endings, and with D3 chose the arrangement, and but for magnetic metals and some other magnets set the film's thinning and inner displacements and each slab's far face, which DFT holds as they are. r²SCAN+rVV10 in our DFT code (PAW, 480 eV, dipole correction) relaxed up to 6 Å on each side of the interface, and the same atoms of each slab alone, for up to three pairs of endings. The values are those of the pair with the highest work of separation less the cost of its two cuts, which is the potential's less what the bare slabs gain in DFT. Band edges are those of the unstrained bulk crystals in HSE06, plus any spin–orbit shift from r²SCAN in VASP, lined up by the atoms' potentials in each slab's middle, and followed to the interface along any field there.", "check_against_measurements": {"summary": "The valence offsets were compared with published measurements on 103 pairs, whatever face was measured, and the conduction offsets on 40, many of them derived from measured gaps. They were 0.91 and 0.93 eV off (root mean square). Half of the valence offsets were within 0.38 eV, but 19 missed by over 1 eV, and the worst by 3.9 eV. Sorted afterwards, those with a face that is said to be made neutral by a partly filled plane, or with a warning of a field, did no better than predicting no change, and those with a gap of over 6 eV were about 1.2 eV off. The work and the dipole are unchecked. About a fifth of the library was added after this comparison: most of its magnets, ordered alloys and semimetals, every crystal of over 24 atoms, and those with Pr, Nd or a noble gas.", "properties": {"valence offset": {"bar": "missed, with a mean error in a change of 0.92 eV, against a bar of 0.35 and 1.76 for predicting no change", "least_change_taken_as_resolved": "0.95 eV"}, "conduction offset": {"bar": "missed, with a mean error in a change of 0.70 eV, against a bar of 0.35 and 1.42 for predicting no change", "least_change_taken_as_resolved": "0.95 eV"}}}, "known_limit": "Our DFT code often warns that a k-mesh, which is shifted off Γ, lacks the crystal's symmetry. For 107 bulk crystals with that warning, the HSE06 gaps were within 0.1 eV of VASP's. Its effect on the slabs is untested.", "warnings": ["Under this face, Si₃Ge's ordered cell has planes with unlike shares of Si and Ge, where a random alloy's are alike. So its bare levels and the values belong to this ordering and ending, and needn't be the alloy's.", "Si₃Ge is a small ordered cell, which stands for a crystal whose mixed atoms are usually disordered. Its gap and band edges may differ from a random one's by a few tenths of an eV.", "Nothing tests how far the two crystals would react in time, or whether this interface could be grown. Other faces, endings or oxygen contents can give very different values."], "caution": "Some of these results are doubtful; see the notes after them.", "substrate": {"formula": "Ba2ZrS4", "space_group": "I4/mmm", "lattice_lengths_A": [4.958, 4.958, 15.764], "face": "(001)", "cells_in_the_ending": 1, "outer_planes_before_relaxing": "S, Ba at 0.3 Å, ZrS₂ at 2.6 Å", "on_the_relaxed_bare_face": "each element's outermost atom lies at a depth of 0.0 Å for S, 0.4 Å for Ba and 2.5 Å for Zr", "hse06_gap_eV": 1.36, "r2scan_rvv10_gap_without_spin_orbit_coupling_eV": 0.9, "spin_orbit_coupling_included": true, "bare_ionisation_energy_eV": 4.93, "bare_electron_affinity_eV": 3.57}, "film": {"formula": "Si3Ge", "space_group": "P-4m2", "lattice_lengths_A": [3.868, 3.868, 5.496], "face": "(110)", "cells_in_the_ending": 1, "outer_planes_before_relaxing": "Si, SiGe at 1.4 Å, Si₂ at 2.7 Å (the cut goes through a plane of Si₂, and leaves it partly filled, with Si)", "on_the_relaxed_bare_face": "each element's outermost atom lies at a depth of 0.0 Å for Si and 0.8 Å for Ge", "note": "The lattice lengths are the unstrained crystal's, and the bare levels the strained film's.", "hse06_gap_eV": 0.82, "r2scan_rvv10_gap_without_spin_orbit_coupling_eV": 0.47, "spin_orbit_coupling_included": true, "bare_ionisation_energy_eV": 4.96, "bare_electron_affinity_eV": 4.14}, "fit": "4 cells of Si₃Ge(110) on 5 of Ba₂ZrS₄(001), with [001] along [2-10], in 122.9 Å² and 265 atoms; the film is strained by +1.3% and +0.9% in the plane and −1.0% along its normal", "values": {"valence_offset_eV": 1.69, "conduction_offset_eV": 1.16, "work_of_separation_J_per_m2": 0.63, "shortest_distance_across_A": 2.13, "interface_dipole_eV": 1.73, "alignment": "a broken gap (type III), with the lower conduction edge in Ba₂ZrS₄ and the higher valence edge in Si₃Ge"}, "standard_errors": {"valence_offset_eV": 0.2, "conduction_offset_eV": 0.2, "interface_dipole_eV": 0.2}, "definitions": {"valence_offset_eV": "The film's valence edge less the substrate's.", "conduction_offset_eV": "The film's conduction edge less the substrate's.", "work_of_separation_J_per_m2": "The energy to part the interface into two relaxed slabs, with the film still strained.", "shortest_distance_across_A": "The shortest distance between an atom of the substrate and one of the film.", "interface_dipole_eV": "How far joining raises the film's levels against the substrate's, from where a common vacuum level puts them.", "standard_errors": "Rough allowances for tied endings, a field in a slab, charge in r²SCAN's bands or a semimetal's gap on the k-mesh. They aren't statistical, and leave out the method's own error."}, "search": ["the learned potential PET-MAD, with D3's dispersion, relaxed 32 placings, and has a work of separation of 0.70 J/m² for this one", "Ba₂ZrS₄ ends, before relaxing and in one cell of its face, in S, Ba at 0.3 Å, ZrS₂ at 2.6 Å", "Si₃Ge ends, before relaxing and in one cell of its face, in Si, SiGe at 1.4 Å, Si₂ at 2.7 Å (the cut goes through a plane of Si₂, and leaves it partly filled, with Si)", "Si₃Ge's indices are on its ordered cell's axes, and its (110) is the (100) face of its parent diamond structure", "the far face of Si₃Ge, away from the interface, is capped with hydrogen, which the count of atoms includes"], "other_endings": [], "bonding": "shortest distance across 2.13 Å (Si–S, the film's atom first); contacts within 1.17 times their covalent radii and 0.7 Å of both atoms' shortest: Si–S 3.3 per nm² at 2.13–2.23 Å, Si–Ba 1.6 per nm² at 3.28–3.56 Å, Ge–Ba 3.3 per nm² at 3.37–3.67 Å", "structure": {"cell_A": [[4.958, 9.917, 0.0], [-9.917, 4.958, 0.0], [0.0, 0.0, 61.44]], "symbols": "S Ba Zr S S Ba S S Ba Zr S S Ba S S Ba Zr S S Ba S S Ba Zr S S Ba S S Ba Zr S S Ba S S Ba Zr S S Ba S S Ba Zr S S Ba S S Ba Zr S S Ba S S Ba Zr S S Ba S S Ba Zr S S Ba S S Ba Zr S S Ba S S Ba Zr S S Ba S S Ba Zr S S Ba S S Ba Zr S S Ba S S Ba Zr S S Ba S Si Ge Si Si Si Ge Si Si Si Ge Si Si Si Ge Si Si Si Ge Si Si Si Ge Si Si Si Ge Si Si Si Ge Si Si Si Ge Si Si H H H H Si Ge Si Si Si Ge Si Si Si Ge Si Si Si Ge Si Si Si Ge Si Si Si Ge Si Si Si Ge Si Si Si Ge Si Si Si Ge Si Si H H H H Si Ge Si Si Si Ge Si Si Si Ge Si Si Si Ge Si Si Si Ge Si Si Si Ge Si Si Si Ge Si Si Si Ge Si Si Si Ge Si Si H H H H Si Ge Si Si Si Ge Si Si Si Ge Si Si Si Ge Si Si Si Ge Si Si Si Ge Si Si Si Ge Si Si Si Ge Si Si Si Ge Si Si H H H H", "substrate_atoms": 105, "positions_from_the_learned_potential_A": [[-0.01, 9.91, 6.82], [-2.47, 7.44, 7.26], [0.0, 9.91, 9.36], [-2.48, 9.91, 9.4], [0.01, 7.44, 9.4], [-2.48, 7.44, 11.63], [-4.96, 4.96, 11.97], [-2.48, 7.44, 14.7], [-4.96, 4.96, 15.04], [-2.48, 7.44, 17.28], [-0.0, 7.44, 17.28], [-2.48, 9.92, 17.28], [-0.0, 9.92, 19.51], [-2.48, 7.44, 19.86], [-0.0, 9.92, 22.58], [-2.48, 7.44, 22.92], [-4.93, 4.96, 25.09], [-2.45, 4.88, 25.29], [-4.92, 7.45, 25.04], [-2.56, 7.71, 27.47], [-4.85, 5.46, 27.69], [-4.96, 4.95, 6.82], [-2.47, 12.39, 7.26], [-4.96, 4.96, 9.36], [-7.44, 4.96, 9.4], [-4.95, 2.48, 9.4], [-2.48, 12.4, 11.63], [-4.96, 9.92, 11.97], [-2.48, 12.4, 14.7], [-4.96, 9.92, 15.04], [-2.48, 12.4, 17.28], [-0.0, 12.4, 17.28], [-7.44, 4.96, 17.28], [-4.96, 4.96, 19.51], [-2.48, 12.4, 19.86], [-4.96, 4.96, 22.58], [-2.48, 12.4, 22.92], [-4.95, 9.93, 25.13], [-2.46, 9.99, 25.16], [-5.01, 12.43, 25.1], [-2.86, 12.51, 27.43], [-4.92, 10.01, 27.64], [-4.96, 9.91, 6.82], [-7.43, 7.44, 7.26], [-4.96, 9.91, 9.36], [-7.44, 9.91, 9.4], [-4.95, 7.44, 9.4], [-7.44, 7.44, 11.63], [-9.92, 4.96, 11.97], [-7.44, 7.44, 14.7], [-9.92, 4.96, 15.04], [-7.44, 7.44, 17.28], [-4.96, 7.44, 17.28], [2.48, 4.96, 17.28], [-4.96, 9.92, 19.51], [-7.44, 7.44, 19.86], [-4.96, 9.92, 22.58], [-7.44, 7.44, 22.92], [4.93, 9.91, 25.0], [-7.46, 4.98, 25.32], [0.01, 2.45, 25.31], [-7.17, 7.61, 27.31], [4.52, 9.75, 27.98], [4.95, 9.91, 6.82], [2.49, 7.44, 7.26], [-4.96, 14.87, 9.36], [2.48, 9.91, 9.4], [-4.95, 12.39, 9.4], [2.48, 7.44, 11.63], [0.0, 4.96, 11.97], [2.48, 7.44, 14.7], [0.0, 4.96, 15.04], [2.48, 7.44, 17.28], [-4.96, 12.4, 17.28], [2.48, 9.92, 17.28], [4.96, 9.92, 19.51], [2.48, 7.44, 19.86], [4.96, 9.92, 22.58], [2.48, 7.44, 22.92], [-0.01, 4.92, 25.01], [2.45, 4.95, 25.13], [-0.06, 7.39, 25.27], [2.41, 7.28, 27.33], [0.25, 4.65, 28.08], [-0.01, 4.95, 6.82], [-2.47, 2.48, 7.26], [0.0, 4.96, 9.36], [-2.48, 4.96, 9.4], [0.01, 2.48, 9.4], [-2.48, 2.48, 11.63], [0.0, 9.92, 11.97], [-2.48, 2.48, 14.7], [0.0, 9.92, 15.04], [-2.48, 2.48, 17.28], [-0.0, 2.48, 17.28], [-2.48, 4.96, 17.28], [-0.0, 4.96, 19.51], [-2.48, 2.48, 19.86], [-0.0, 4.96, 22.58], [-2.48, 2.48, 22.92], [-0.02, 9.92, 25.09], [2.46, 9.94, 25.17], [-0.04, 12.4, 25.41], [-2.49, 2.38, 27.52], [0.09, 9.57, 27.82], [2.72, 5.71, 53.73], [-1.6, 6.38, 52.38], [2.18, 7.46, 52.33], [0.29, 6.93, 51.03], [4.02, 8.11, 51.03], [0.91, 5.04, 49.68], [-0.31, 8.76, 49.66], [2.79, 5.69, 48.32], [1.53, 9.35, 48.31], [-1.56, 6.28, 46.95], [2.16, 7.52, 46.97], [0.32, 6.92, 45.61], [4.0, 8.12, 45.61], [0.92, 5.04, 44.25], [-0.32, 8.76, 44.26], [2.8, 5.68, 42.9], [1.52, 9.36, 42.9], [-1.56, 6.28, 41.54], [2.16, 7.52, 41.55], [0.32, 6.92, 40.19], [4.0, 8.12, 40.19], [0.92, 5.04, 38.83], [-0.32, 8.76, 38.84], [2.8, 5.68, 37.48], [1.52, 9.36, 37.48], [-1.56, 6.28, 36.12], [2.16, 7.52, 36.13], [0.31, 6.93, 34.75], [-5.89, 13.0, 34.77], [0.93, 5.12, 33.29], [-0.34, 8.7, 33.31], [-7.05, 10.69, 31.89], [1.6, 9.34, 32.06], [-1.97, 6.12, 30.39], [2.54, 7.74, 30.59], [-5.36, 13.81, 29.92], [1.57, 5.32, 54.59], [-6.06, 11.04, 54.62], [-1.2, 5.28, 53.36], [1.83, 8.58, 53.24], [0.24, 0.75, 53.73], [0.88, 11.33, 52.38], [-0.3, 2.5, 52.33], [-2.19, 1.97, 51.03], [1.54, 3.15, 51.03], [3.39, 9.99, 49.68], [-2.79, 3.8, 49.66], [0.31, 0.73, 48.32], [-0.95, 4.39, 48.31], [0.92, 11.24, 46.95], [-0.32, 2.56, 46.97], [-2.16, 1.96, 45.61], [1.52, 3.16, 45.61], [3.4, 10.0, 44.25], [-2.8, 3.8, 44.26], [0.32, 0.72, 42.9], [-0.96, 4.4, 42.9], [0.92, 11.24, 41.54], [-0.32, 2.56, 41.55], [-2.16, 1.96, 40.19], [1.52, 3.16, 40.19], [3.4, 10.0, 38.83], [-2.8, 3.8, 38.84], [0.32, 0.72, 37.48], [-0.96, 4.4, 37.48], [0.92, 11.24, 36.12], [-0.32, 2.56, 36.13], [-2.14, 1.97, 34.78], [1.48, 3.23, 34.75], [3.4, 9.93, 33.5], [-2.75, 3.87, 33.48], [0.25, 0.67, 32.05], [-1.02, 4.48, 31.92], [1.3, 11.42, 30.87], [-1.05, 2.24, 30.82], [0.58, 3.64, 29.95], [4.05, 10.28, 54.59], [-8.54, 6.08, 54.62], [1.28, 10.23, 53.36], [-0.65, 3.62, 53.24], [-2.24, 8.18, 53.73], [-6.55, 8.86, 52.38], [-2.78, 9.94, 52.33], [-4.67, 9.41, 51.03], [-0.94, 10.59, 51.03], [-4.05, 7.52, 49.68], [-5.27, 11.24, 49.66], [-2.17, 8.17, 48.32], [-3.43, 11.83, 48.31], [-6.52, 8.76, 46.95], [-2.8, 10.0, 46.97], [-4.64, 9.4, 45.61], [-0.96, 10.6, 45.61], [-4.04, 7.52, 44.25], [-5.28, 11.24, 44.26], [-2.16, 8.16, 42.9], [-3.44, 11.84, 42.9], [-6.52, 8.76, 41.54], [-2.8, 10.0, 41.55], [-4.64, 9.4, 40.19], [-0.96, 10.6, 40.19], [-4.04, 7.52, 38.83], [-5.28, 11.24, 38.84], [-2.16, 8.16, 37.48], [-3.44, 11.84, 37.48], [-6.52, 8.76, 36.12], [-2.8, 10.0, 36.13], [-4.63, 9.41, 34.75], [-0.93, 10.48, 34.8], [-4.11, 7.56, 33.3], [-5.22, 11.2, 33.34], [-2.19, 8.07, 31.89], [-3.25, 11.79, 32.09], [-6.9, 8.72, 30.43], [-2.15, 10.17, 30.8], [-0.57, 11.09, 29.3], [-3.39, 7.8, 54.59], [-1.1, 8.56, 54.62], [-6.16, 7.75, 53.36], [-3.12, 11.06, 53.24], [-4.71, 3.23, 53.73], [-4.07, 13.81, 52.38], [-5.26, 4.98, 52.33], [-7.15, 4.45, 51.03], [-3.42, 5.63, 51.03], [-1.57, 12.47, 49.68], [-7.75, 6.28, 49.66], [-4.65, 3.21, 48.32], [-5.91, 6.87, 48.31], [-4.04, 13.72, 46.95], [-5.28, 5.04, 46.97], [-7.12, 4.44, 45.61], [-3.44, 5.64, 45.61], [-1.56, 12.48, 44.25], [-7.76, 6.28, 44.26], [-4.64, 3.2, 42.9], [-5.92, 6.88, 42.9], [-4.04, 13.72, 41.54], [-5.28, 5.04, 41.55], [-7.12, 4.44, 40.19], [-3.44, 5.64, 40.19], [-1.56, 12.48, 38.83], [-7.76, 6.28, 38.84], [-4.64, 3.2, 37.48], [-5.92, 6.88, 37.48], [-4.04, 13.72, 36.12], [-5.28, 5.04, 36.13], [-7.14, 4.46, 34.79], [-3.46, 5.7, 34.75], [-1.5, 12.41, 33.59], [-7.85, 6.32, 33.46], [-4.64, 3.21, 32.26], [-6.13, 6.96, 32.02], [-3.19, 13.84, 30.86], [-5.74, 4.88, 30.99], [-3.91, 4.72, 29.56], [-0.91, 12.76, 54.59], [-3.58, 3.6, 54.62], [-3.68, 12.71, 53.36], [-5.6, 6.1, 53.24]], "relaxed_positions_A": [[-0.01, 9.91, 6.82], [-2.47, 7.44, 7.26], [0.0, 9.91, 9.36], [-2.48, 9.91, 9.4], [0.01, 7.44, 9.4], [-2.48, 7.44, 11.63], [-4.96, 4.96, 11.97], [-2.48, 7.44, 14.7], [-4.96, 4.96, 15.04], [-2.48, 7.44, 17.28], [0.0, 7.44, 17.28], [-2.48, 9.92, 17.28], [0.0, 9.92, 19.51], [-2.48, 7.44, 19.86], [0.0, 9.92, 22.58], [-2.48, 7.44, 22.92], [-4.94, 4.97, 25.13], [-2.47, 4.91, 25.31], [-4.93, 7.46, 25.0], [-2.59, 7.73, 27.5], [-4.93, 5.56, 27.69], [-4.96, 4.95, 6.82], [-2.47, 12.39, 7.26], [-4.96, 4.96, 9.36], [-7.44, 4.96, 9.4], [-4.95, 2.48, 9.4], [-2.48, 12.4, 11.63], [-4.96, 9.92, 11.97], [-2.48, 12.4, 14.7], [-4.96, 9.92, 15.04], [-2.48, 12.4, 17.28], [0.0, 12.4, 17.28], [-7.44, 4.96, 17.28], [-4.96, 4.96, 19.51], [-2.48, 12.4, 19.86], [-4.96, 4.96, 22.58], [-2.48, 12.4, 22.92], [-4.96, 9.93, 25.15], [-2.48, 9.98, 25.16], [-5.02, 12.44, 25.09], [-2.83, 12.49, 27.42], [-4.97, 10.03, 27.65], [-4.96, 9.91, 6.82], [-7.43, 7.44, 7.26], [-4.96, 9.91, 9.36], [-7.44, 9.91, 9.4], [-4.95, 7.44, 9.4], [-7.44, 7.44, 11.63], [-9.92, 4.96, 11.97], [-7.44, 7.44, 14.7], [-9.92, 4.96, 15.04], [-7.44, 7.44, 17.28], [-4.96, 7.44, 17.28], [2.48, 4.96, 17.28], [-4.96, 9.92, 19.51], [-7.44, 7.44, 19.86], [-4.96, 9.92, 22.58], [-7.44, 7.44, 22.92], [4.93, 9.92, 24.99], [-7.47, 4.98, 25.31], [-0.0, 2.46, 25.31], [-7.23, 7.62, 27.26], [4.53, 9.75, 28.03], [4.95, 9.91, 6.82], [2.49, 7.44, 7.26], [-4.96, 14.87, 9.36], [2.48, 9.91, 9.4], [-4.95, 12.39, 9.4], [2.48, 7.44, 11.63], [0.0, 4.96, 11.97], [2.48, 7.44, 14.7], [0.0, 4.96, 15.04], [2.48, 7.44, 17.28], [-4.96, 12.4, 17.28], [2.48, 9.92, 17.28], [4.96, 9.92, 19.51], [2.48, 7.44, 19.86], [4.96, 9.92, 22.58], [2.48, 7.44, 22.92], [-0.02, 4.94, 25.01], [2.44, 4.97, 25.1], [-0.08, 7.4, 25.28], [2.43, 7.32, 27.31], [0.28, 4.72, 28.11], [-0.01, 4.95, 6.82], [-2.47, 2.48, 7.26], [0.0, 4.96, 9.36], [-2.48, 4.96, 9.4], [0.01, 2.48, 9.4], [-2.48, 2.48, 11.63], [0.0, 9.92, 11.97], [-2.48, 2.48, 14.7], [0.0, 9.92, 15.04], [-2.48, 2.48, 17.28], [0.0, 2.48, 17.28], [-2.48, 4.96, 17.28], [0.0, 4.96, 19.51], [-2.48, 2.48, 19.86], [0.0, 4.96, 22.58], [-2.48, 2.48, 22.92], [-0.02, 9.93, 25.12], [2.47, 9.93, 25.14], [-0.05, 12.41, 25.44], [-2.46, 2.34, 27.52], [0.1, 9.59, 27.81], [2.75, 5.66, 53.73], [-1.57, 6.33, 52.38], [2.21, 7.42, 52.33], [0.32, 6.89, 51.02], [4.05, 8.06, 51.02], [0.94, 4.99, 49.67], [-0.28, 8.72, 49.65], [2.82, 5.64, 48.31], [1.56, 9.3, 48.31], [-1.53, 6.23, 46.95], [2.19, 7.47, 46.96], [0.35, 6.87, 45.6], [4.03, 8.07, 45.6], [0.95, 4.99, 44.24], [-0.29, 8.71, 44.25], [2.83, 5.64, 42.89], [1.55, 9.31, 42.89], [-1.53, 6.23, 41.53], [2.19, 7.47, 41.54], [0.35, 6.87, 40.18], [4.03, 8.07, 40.18], [0.95, 4.99, 38.82], [-0.29, 8.71, 38.83], [2.83, 5.64, 37.47], [1.55, 9.31, 37.48], [-1.53, 6.23, 36.11], [2.19, 7.47, 36.13], [0.34, 6.87, 34.75], [-5.86, 12.96, 34.76], [0.95, 5.07, 33.29], [-0.3, 8.65, 33.31], [-7.04, 10.66, 31.89], [1.63, 9.29, 32.04], [-2.0, 6.08, 30.43], [2.55, 7.68, 30.58], [-5.31, 13.81, 29.98], [1.59, 5.27, 54.58], [-6.03, 11.0, 54.61], [-1.17, 5.23, 53.36], [1.86, 8.54, 53.24], [0.27, 0.7, 53.73], [0.91, 11.29, 52.38], [-0.27, 2.46, 52.33], [-2.16, 1.93, 51.02], [1.57, 3.1, 51.02], [3.42, 9.95, 49.67], [-2.76, 3.76, 49.65], [0.34, 0.69, 48.31], [-0.92, 4.35, 48.31], [0.95, 11.19, 46.95], [-0.29, 2.52, 46.96], [-2.13, 1.92, 45.6], [1.55, 3.11, 45.6], [3.43, 9.95, 44.24], [-2.77, 3.76, 44.25], [0.35, 0.68, 42.89], [-0.93, 4.35, 42.89], [0.95, 11.19, 41.53], [-0.29, 2.52, 41.54], [-2.13, 1.92, 40.18], [1.55, 3.11, 40.18], [3.43, 9.95, 38.82], [-2.77, 3.76, 38.83], [0.35, 0.68, 37.47], [-0.93, 4.35, 37.48], [0.95, 11.19, 36.11], [-0.29, 2.52, 36.13], [-2.12, 1.92, 34.78], [1.51, 3.18, 34.73], [3.43, 9.9, 33.49], [-2.74, 3.82, 33.49], [0.25, 0.63, 32.01], [-1.01, 4.43, 31.93], [1.33, 11.37, 30.86], [-1.05, 2.23, 30.78], [0.59, 3.63, 29.91], [4.07, 10.23, 54.58], [-8.51, 6.04, 54.61], [1.31, 10.19, 53.36], [-0.62, 3.58, 53.24], [-2.21, 8.14, 53.73], [-6.53, 8.81, 52.38], [-2.75, 9.9, 52.33], [-4.64, 9.37, 51.02], [-0.91, 10.54, 51.02], [-4.02, 7.47, 49.67], [-5.24, 11.2, 49.65], [-2.14, 8.12, 48.31], [-3.4, 11.78, 48.31], [-6.49, 8.71, 46.95], [-2.77, 9.95, 46.96], [-4.61, 9.35, 45.6], [-0.93, 10.55, 45.6], [-4.01, 7.47, 44.24], [-5.25, 11.19, 44.25], [-2.13, 8.11, 42.89], [-3.41, 11.79, 42.89], [-6.49, 8.71, 41.53], [-2.77, 9.95, 41.54], [-4.61, 9.35, 40.18], [-0.93, 10.55, 40.18], [-4.01, 7.47, 38.82], [-5.25, 11.19, 38.83], [-2.13, 8.11, 37.47], [-3.41, 11.79, 37.48], [-6.49, 8.71, 36.11], [-2.77, 9.95, 36.13], [-4.61, 9.36, 34.74], [-0.9, 10.43, 34.79], [-4.08, 7.52, 33.29], [-5.2, 11.16, 33.33], [-2.16, 8.05, 31.88], [-3.22, 11.76, 32.09], [-6.88, 8.68, 30.44], [-2.19, 10.13, 30.73], [-0.55, 11.1, 29.32], [-3.36, 7.75, 54.58], [-1.07, 8.52, 54.61], [-6.13, 7.71, 53.36], [-3.1, 11.01, 53.24], [-4.69, 3.18, 53.73], [-4.05, 13.77, 52.38], [-5.23, 4.94, 52.33], [-7.12, 4.41, 51.02], [-3.39, 5.58, 51.02], [-1.54, 12.43, 49.67], [-7.72, 6.24, 49.65], [-4.62, 3.17, 48.31], [-5.88, 6.82, 48.31], [-4.01, 13.67, 46.95], [-5.25, 4.99, 46.96], [-7.09, 4.4, 45.6], [-3.41, 5.59, 45.6], [-1.53, 12.43, 44.24], [-7.73, 6.23, 44.25], [-4.61, 3.16, 42.89], [-5.89, 6.83, 42.89], [-4.01, 13.67, 41.53], [-5.25, 4.99, 41.54], [-7.09, 4.4, 40.18], [-3.41, 5.59, 40.18], [-1.53, 12.43, 38.82], [-7.73, 6.23, 38.83], [-4.61, 3.16, 37.47], [-5.89, 6.83, 37.48], [-4.01, 13.67, 36.11], [-5.25, 4.99, 36.13], [-7.11, 4.42, 34.78], [-3.43, 5.67, 34.74], [-1.48, 12.36, 33.59], [-7.81, 6.26, 33.43], [-4.61, 3.15, 32.26], [-6.08, 6.92, 32.0], [-3.1, 13.82, 30.83], [-5.61, 4.85, 30.97], [-3.87, 4.66, 29.44], [-0.88, 12.71, 54.58], [-3.55, 3.56, 54.61], [-3.65, 12.67, 53.36], [-5.58, 6.06, 53.24]], "largest_force_eV_per_A": 0.078}, "notes_on_the_results": {"warnings": ["The slab of Ba₂ZrS₄ carries a field, by which its levels are put 0.29 eV lower at the interface than in its middle. The values are less sure for that.", "Si₃Ge's bare levels, and so the dipole, are those of its partly filled plane, and may be far from a real surface's. So may the line-up, where the crystals hardly bond.", "In r²SCAN's narrower gaps the two crystals' bands overlap, so charge that passes between them may make the offsets too small.", "The joined cell has rearranged, moving an atom of Si in Si₃Ge by 1.2 Å, and another search could end elsewhere.", "Alone, the slab of Si₃Ge has rearranged, moving an atom of Si by 2.4 Å. Its bare levels are that slab's, and the work is measured against it."]}, "run_times": ["structure search with the learned potential PET-MAD and D3 (265 atoms): 574 s on 16 vCPUs (AMD EPYC).", "r²SCAN+rVV10 potentials and edges of a bulk crystal in our DFT code, 2 runs (4 to 7 atoms): 4 to 7 s each on 16 vCPUs (AMD EPYC).", "HSE06 band edges of a bulk crystal in our DFT code, 2 runs (4 to 7 atoms): 7 to 10 s each on 16 vCPUs (AMD EPYC).", "r²SCAN+rVV10 relaxation of a slab in our DFT code, 3 runs (105 to 265 atoms): 43 to 596 s each on 16 vCPUs (AMD EPYC, Intel Xeon).", "r²SCAN+rVV10 single point of a slab in our DFT code, 3 runs (105 to 265 atoms): 32 to 227 s each on 16 vCPUs (AMD EPYC, Intel Xeon)."]}